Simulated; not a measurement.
{"material": "amorphous Ge₂₈Si₂₀Te₅₂", "family": "chalcogenide glasses", "design": {"Ge": 28, "As": 0, "Sb": 0, "Si": 20, "Ga": 0, "chalcogens": {"Te": 100}}, "nominal_atomic_percent": {"Ge": 28, "Si": 20, "Te": 52.0}, "method": "One small cell of this glass, which a learned potential quenched from the melt. r²SCAN-D3 in the DFT code relaxed the atoms without spin, in a cell whose volume the potential had set, and HSE06 was run on the result. A gap lies between a cell's highest filled and lowest empty levels at Γ. The gap without tail states leaves about four orbitals per hundred atoms out of each band. The formation energy is from the elements' crystals, with no correction. The quench is many orders of magnitude faster than any real melt's, and the glass has no hydrogen or pores, so a deposited film may be denser or lighter. This composition may crystallise or unmix when it is really melted. In tests r²SCAN-D3 lowered the potential's resting cells by 20 to 75 meV/atom, so the potential's structures are approximate.", "check_against_measurements": "None of these values has been checked against measurements.", "atoms_in_the_cell": {"Ge": 22, "Si": 16, "Te": 42}, "shows_crystalline_order": false, "formation_energy_ev_per_atom": 0.055, "r2scan_gap_ev": 0.721, "r2scan_gap_without_tail_states_ev": 1.079, "hse06_gap_ev": 1.033, "hse06_gap_without_tail_states_ev": 1.421, "relaxation": {"converged": true, "steps": 13, "energy_change_ev": -1.848, "largest_force_left_ev_per_angstrom": 0.026}, "structure_from_the_learned_potential": {"cubic_cell_side_angstrom": 13.787, "positions_angstrom": {"Ge": [[9.535, 1.48, 0.461], [2.639, 6.637, 8.335], [9.985, 6.883, 12.792], [0.169, 1.61, 7.01], [9.846, 10.396, 7.365], [3.314, 0.721, 6.677], [6.655, 13.584, 12.885], [8.862, 3.873, 10.691], [0.631, 0.152, 11.967], [2.519, 11.125, 0.163], [10.29, 8.134, 8.693], [10.334, 5.221, 2.641], [12.322, 11.476, 0.886], [5.88, 8.548, 2.453], [8.112, 10.918, 5.706], [7.949, 6.65, 5.88], [4.972, 12.977, 5.61], [11.407, 8.365, 4.724], [0.78, 4.593, 4.376], [4.387, 0.01, 11.802], [1.262, 3.941, 12.896], [8.151, 13.697, 8.866]], "Si": [[8.247, 12.827, 4.212], [6.853, 5.211, 11.209], [3.223, 3.302, 9.322], [0.04, 8.581, 2.449], [6.764, 12.739, 2.356], [5.963, 11.1, 6.732], [6.32, 5.382, 8.91], [0.942, 3.157, 8.753], [1.317, 7.158, 1.012], [9.808, 11.915, 9.216], [4.262, 4.886, 7.921], [5.863, 5.95, 4.668], [10.803, 2.163, 4.475], [3.201, 4.408, 11.413], [12.215, 10.53, 10.755], [4.929, 9.011, 6.856]], "Te": [[3.37, 8.528, 0.385], [0.269, 7.673, 4.791], [10.688, 6.431, 6.562], [8.072, 3.762, 8.095], [9.663, 4.287, 0.162], [0.273, 5.498, 8.075], [8.26, 8.775, 4.199], [10.483, 13.658, 3.339], [5.338, 3.774, 12.635], [6.75, 1.32, 1.316], [13.668, 6.302, 12.921], [3.52, 11.423, 11.401], [2.232, 5.034, 2.066], [12.439, 3.46, 2.972], [9.724, 10.325, 11.255], [11.821, 10.785, 5.766], [11.327, 1.86, 6.926], [6.887, 7.819, 8.166], [6.346, 11.705, 9.148], [6.389, 5.897, 2.239], [2.697, 9.231, 7.936], [4.209, 7.931, 4.67], [10.768, 5.794, 10.43], [8.754, 3.6, 4.168], [3.255, 6.865, 10.883], [12.173, 12.774, 9.588], [12.638, 0.324, 0.19], [7.281, 11.32, 0.342], [7.076, 0.785, 5.589], [4.625, 1.212, 9.324], [4.411, 12.24, 3.15], [12.923, 8.723, 9.172], [8.656, 0.876, 11.528], [0.594, 11.062, 2.67], [7.343, 7.4, 12.289], [4.661, 3.939, 5.608], [1.456, 1.818, 4.727], [2.711, 1.163, 13.464], [1.317, 13.145, 7.704], [13.766, 10.211, 12.748], [11.372, 8.422, 1.941], [13.473, 2.627, 10.943]]}}, "structure_relaxed_by_dft": {"cubic_cell_side_angstrom": 13.787, "positions_angstrom": {"Ge": [[10.044, 1.091, 0.39], [2.613, 6.551, 8.475], [10.366, 6.262, 12.966], [0.26, 1.465, 6.94], [9.9, 10.492, 7.301], [3.269, 0.899, 6.48], [6.553, 0.271, 12.906], [8.607, 3.807, 10.65], [0.513, 0.049, 11.884], [2.431, 11.121, 13.63], [10.061, 8.302, 8.73], [9.928, 5.16, 2.715], [12.182, 11.637, 1.007], [5.764, 8.768, 2.396], [8.105, 11.053, 5.725], [7.836, 7.121, 5.865], [4.764, 12.903, 5.487], [11.656, 8.348, 4.777], [0.901, 4.556, 4.423], [4.286, 13.741, 11.708], [1.069, 3.811, 12.984], [8.288, 0.147, 8.697]], "Si": [[8.216, 12.926, 4.155], [6.765, 5.236, 11.368], [3.287, 3.282, 9.398], [0.097, 8.488, 2.449], [6.795, 12.799, 2.264], [5.934, 11.242, 6.768], [6.273, 5.461, 9.034], [1.061, 3.014, 8.671], [1.375, 7.095, 1.001], [9.919, 12.135, 9.085], [4.27, 4.899, 7.972], [5.95, 5.997, 4.675], [10.815, 2.299, 4.59], [3.054, 4.358, 11.511], [12.248, 10.517, 10.666], [4.869, 9.128, 6.97]], "Te": [[3.409, 8.497, 0.379], [0.411, 7.514, 4.779], [10.394, 6.598, 6.424], [7.965, 3.858, 8.073], [9.488, 3.864, 0.33], [0.318, 5.369, 8.037], [8.183, 9.03, 4.059], [10.485, 0.031, 3.318], [5.219, 3.802, 12.744], [6.522, 1.413, 1.526], [13.775, 6.371, 12.813], [3.632, 11.304, 11.182], [2.335, 5.039, 2.136], [12.349, 3.666, 3.09], [9.736, 10.448, 11.054], [11.862, 10.775, 5.661], [11.415, 1.848, 7.005], [6.847, 7.949, 8.325], [6.561, 11.841, 9.15], [6.602, 5.978, 2.289], [2.55, 9.15, 7.953], [4.325, 8.009, 4.67], [10.784, 5.167, 10.577], [8.648, 3.499, 4.417], [3.351, 6.85, 10.939], [12.337, 12.792, 9.598], [12.82, 0.537, 0.368], [7.457, 11.724, 0.086], [6.774, 0.83, 5.334], [4.752, 1.215, 9.392], [4.609, 11.781, 3.063], [12.737, 8.546, 9.195], [8.694, 1.095, 11.324], [0.527, 10.99, 2.628], [7.638, 7.217, 12.54], [4.66, 4.03, 5.631], [1.307, 1.53, 4.538], [2.663, 0.874, 13.48], [1.487, 13.114, 7.762], [13.562, 10.264, 12.847], [11.375, 8.146, 2.145], [13.534, 2.531, 10.837]]}}, "run_times": ["a learned potential's quench at 0.5 K/ps in LAMMPS, 4 melts to a run, 4 runs (400 atoms): 6,197 to 6,315 s each on 4 vCPUs (AMD EPYC).", "a learned potential's quench of 6 small cells in LAMMPS (79 atoms): 292 s on 4 vCPUs (AMD EPYC).", "r²SCAN-D3 relaxation, 6 runs (79 to 81 atoms): 138 to 391 s each on 16 vCPUs (AMD EPYC).", "r²SCAN-D3 single point, 6 runs (79 to 81 atoms): 9 to 16 s each on 16 vCPUs (AMD EPYC).", "HSE06 single point, 6 runs (79 to 81 atoms): 24 to 54 s each on 16 vCPUs (AMD EPYC, Intel Xeon)."]}